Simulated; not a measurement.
{"property": "how strain changes a point defect's energies", "host": "monoclinic ZrO2", "formula": "ZrO2", "defect": "Nb on a site of Zr paired with Sc on a site of Zr", "symbol": "Nb_Zr–Sc_Zr", "method": "Plane-wave PAW DFT, in a supercell of 144 sites with one k-point away from Γ, Gaussian smearing of 0.01 eV and no symmetry, at 0 K and without vibrations, dispersion or spin–orbit coupling. Each charge starts from its own lowest site, structure and spin, which a search of many sites, rebonded shapes and random moves had found in r²SCAN and HSE06, without strain and with an older build. HSE06 relaxed the atoms to 0.005 eV/Å without strain, and to 0.01 at each strain of the series. DD-r²SCAN and r²SCAN each moved the atoms again, without strain. Each method has its own lattice and elastic constants, and its cutoff's middle is 510 eV in HSE06, 570 eV in DD-r²SCAN and 570 eV in r²SCAN. DD-r²SCAN is a dielectric-dependent global hybrid on r²SCAN, whose 20.6% of exact exchange is the inverse of r²SCAN's optical permittivity. Each relaxed cell was searched for lower electronic states, with an open shell's net spin held. A strained one starts from the unstrained structure and magnetic order, so another form may come lower under strain. Dipoles come from the stress less the perfect supercell's, averaged over the defect's own symmetry. Charged formation energies have Kumagai and Oba's correction, with r²SCAN's static permittivity and its slope in the strain. Their dipoles take the band edge's own slope, in place of the program's estimated offset.", "known_error": "Against measurements, and as a share of their mean size, HSE06 missed the volumes of 12 dopants in Si, Ge, GaAs and diamond by 20% on average, the pressure shifts of 16 levels in Si, Ge, GaAs and InP by 19%, and the traceless dipoles of 6 defects in Si and diamond by 26%, with every clear sign right. Most of those levels' shifts are largely the band's own. No other host was checked, and so no oxide or nitride.", "definitions": "Strain and stress are positive in tension. The conventional cell's a lies along x and its b in the plane of x and y, and tensors are listed as xx, yy, zz, yz, xz and xy. The elastic dipole is minus the formation energy's slope in the strain, with the atoms' chemical potentials fixed. The relaxation volume is that energy's slope in the pressure, where 1 Å³ is 6.24 meV/GPa. It's the crystal's change of volume at a fixed number of sites. An atom's listed neighbours are only its nearest, and may leave out bonds that are over about a tenth longer. A charged defect's values depend on where its electrons go, and have the Fermi level tied to the valence band's top unless they name the conduction band. Where a strain splits either edge, dipoles and slopes take its mean, while the series takes the highest valence state and the lowest conduction one. Under biaxial strain the crystal is a film on the named plane with a free face, and under uniaxial stress a bar along the named direction with free sides, both by linear elasticity. The values hold only for the printed form and its copies under the host's symmetry. Any form on an unlike site or along an unlike bond wasn't strained, though it can lie close in energy and have slopes of the other sign.", "notes": ["At the charge -2: In the search this pair lay above its separated parts at every Fermi level, so it isn't bound, and would last only while they can't move.", "By the search it can also take the charge +1, at which it wasn't strained.", "All the methods share a supercell and k-point that needn't have the host's symmetry. Where an unpaired electron has nearly equal orbitals to choose from, that can pick one or turn the dipole."], "host_crystal": {"space_group": "P2_1/c", "a_b_c_Å": {"HSE06": [5.15, 5.197, 5.323], "DD-r²SCAN": [5.135, 5.199, 5.305], "r²SCAN": [5.153, 5.225, 5.33]}, "β_in_HSE06_degrees": 99.6, "volume_per_atom_Å3": {"HSE06": 11.71, "DD-r²SCAN": 11.65, "r²SCAN": 11.8}, "bulk_modulus_GPa": {"HSE06": 203, "DD-r²SCAN": 185, "r²SCAN": 176}, "elastic_constants_in_HSE06_GPa": {"C11": 344, "C12": 177, "C13": 107, "C15": 45, "C22": 393, "C23": 170, "C25": -6, "C33": 293, "C35": 1, "C44": 87, "C46": -10, "C55": 92, "C66": 130}, "band_gap_eV": {"HSE06": 5.3, "DD-r²SCAN": 6.02, "r²SCAN": 4.15}, "gap_under_pressure_meV_per_GPa": {"HSE06": -3.6, "DD-r²SCAN": 1.9, "r²SCAN": 0.8}, "dipole_to_add_per_unit_charge_for_the_conduction_band_in_HSE06_eV": [0.1, 3.7, -3.5, 0.0, -2.1, 0.0]}, "states": [{"charge": 0, "net_spin_μB": 0, "structure_in_HSE06": {"point_group_within_0.1_Å": "1", "in_words": "One Nb has 7 O at 1.87 to 2.31 Å, and lies on a site of Zr, which in the perfect crystal has 7 neighbours at a mean 2.15 Å. One Sc has 7 O at 2.06 to 2.28 Å, and lies on a site of Zr, which in the perfect crystal has 7 neighbours at a mean 2.15 Å.", "nearest_atoms_Å": ["Sc -1.45 1.28 0.20", "Nb 1.44 -1.28 -0.20", "O 0.33 0.06 0.47", "O -0.13 -2.41 -0.51", "O 2.10 -2.72 1.10", "O -0.22 2.75 -0.56", "O 2.98 -0.26 -1.13", "O 0.76 -0.68 -2.06", "O -0.65 1.94 2.07", "O -2.10 -0.22 -1.22", "O -3.02 2.39 1.19", "O 2.59 -0.29 1.40", "O -2.56 -0.30 1.42", "O -2.59 2.34 -1.46", "O 2.57 -2.86 -1.45"]}, "Bader_charges_and_volumes_in_HSE06": "Nb +2.93 e and 9.0 Å³; Sc +2.18 e and 8.3 Å³; the perfect host's O -1.36 e and 12.7 Å³; the perfect host's Zr +2.73 e and 9.8 Å³", "elastic_dipole_eV": {"HSE06": [-6.3, -7.1, -4.8, 0.8, -0.5, 0.9], "DD-r²SCAN": [-6.5, -7.9, -4.7, 0.7, -0.7, 1.0], "r²SCAN": [-6.0, -7.4, -4.4, 0.7, -0.6, 0.9]}, "relaxation_volume_Å3": {"HSE06": -4.4, "DD-r²SCAN": -4.6, "r²SCAN": -4.5}, "slopes_of_the_formation_energy": {"meV_per_%_of_biaxial_strain": {"(0 0 1)": {"HSE06": 86, "DD-r²SCAN": 94, "r²SCAN": 87}}, "meV_per_%_of_strain_under_uniaxial_stress": {"[1 0 0]": {"HSE06": 26, "DD-r²SCAN": 25, "r²SCAN": 23}}}}, {"charge": -1, "net_spin_μB": 1, "structure_in_HSE06": {"point_group_within_0.04_Å": "1", "in_words": "One Nb has 7 O at 1.96 to 2.29 Å, and lies on a site of Zr, which in the perfect crystal has 7 neighbours at a mean 2.15 Å. One Sc has 7 O at 2.06 to 2.32 Å, and lies on a site of Zr, which in the perfect crystal has 7 neighbours at a mean 2.15 Å. The largest moments, in μB, are 0.76 on Nb.", "nearest_atoms_Å": ["Sc 1.44 -1.27 -0.22", "Nb -1.43 1.27 0.23", "O -0.31 -0.15 -0.51", "O 0.20 2.46 0.53", "O 0.26 -2.78 0.54", "O -0.72 0.66 2.08", "O -3.00 0.21 1.19", "O 0.69 -1.96 -2.10", "O -2.07 2.79 -1.18", "O 2.13 0.21 1.21", "O 3.05 -2.41 -1.21", "O -2.59 0.27 -1.42", "O 2.59 0.29 -1.44", "O -2.55 2.86 1.44", "O 2.62 -2.35 1.46"]}, "Bader_charges_and_volumes_in_HSE06": "Nb +2.55 e and 10.3 Å³; Sc +2.18 e and 8.3 Å³", "elastic_dipole_eV": {"HSE06": [-1.0, -4.7, -4.4, 0.1, -1.4, 1.3], "DD-r²SCAN": [-0.2, -5.2, -2.4, 0.1, -1.7, 1.3], "r²SCAN": [-0.5, -5.4, -2.5, 0.1, -1.8, 1.4]}, "relaxation_volume_Å3": {"HSE06": -2.2, "DD-r²SCAN": -0.9, "r²SCAN": -1.1}, "relaxation_volume_with_the_Fermi_level_at_the_conduction_band_Å3": {"HSE06": -1.7, "DD-r²SCAN": -1.2, "r²SCAN": -1.2}, "slopes_of_the_formation_energy": {"meV_per_%_of_biaxial_strain": {"(0 0 1)": {"HSE06": 9, "DD-r²SCAN": 23, "r²SCAN": 28}}, "meV_per_%_of_strain_under_uniaxial_stress": {"[1 0 0]": {"HSE06": -22, "DD-r²SCAN": -31, "r²SCAN": -29}}}}, {"charge": -2, "net_spin_μB": 2, "structure_in_HSE06": {"point_group_within_0.04_Å": "1", "in_words": "One Nb has 7 O at 2.08 to 2.29 Å, and lies on a site of Zr, which in the perfect crystal has 7 neighbours at a mean 2.15 Å. One Sc has 7 O at 2.06 to 2.37 Å, and lies on a site of Zr, which in the perfect crystal has 7 neighbours at a mean 2.15 Å. The largest moments, in μB, are 1.45 on Nb.", "nearest_atoms_Å": ["Nb -1.24 0.21 -1.05", "Sc 1.23 -0.21 1.05", "O -0.47 0.91 0.78", "O 0.07 -1.72 1.85", "O 0.50 -0.92 -0.81", "O 0.02 1.73 -1.85", "O 1.95 1.26 2.53", "O 2.87 -1.34 0.11", "O -2.88 1.34 -0.06", "O -1.87 -1.32 -2.56", "O -2.33 -1.37 0.13", "O 2.40 1.35 -0.12", "O -2.37 1.27 -2.74", "O 2.43 -1.30 2.78"]}, "Bader_charges_and_volumes_in_HSE06": "Nb +2.15 e and 12.1 Å³; Sc +2.18 e and 8.4 Å³", "elastic_dipole_eV": {"HSE06": [6.5, -0.8, -3.4, 0.6, -1.8, 0.5], "DD-r²SCAN": [8.4, -1.0, 0.1, 0.6, -2.2, 0.6], "r²SCAN": [6.8, -2.1, -0.7, 0.5, -2.5, 0.4]}, "relaxation_volume_Å3": {"HSE06": 1.0, "DD-r²SCAN": 3.7, "r²SCAN": 2.9}, "relaxation_volume_with_the_Fermi_level_at_the_conduction_band_Å3": {"HSE06": 2.2, "DD-r²SCAN": 3.1, "r²SCAN": 2.7}, "slopes_of_the_formation_energy": {"meV_per_%_of_biaxial_strain": {"(0 0 1)": {"HSE06": -97, "DD-r²SCAN": -81, "r²SCAN": -63}}, "meV_per_%_of_strain_under_uniaxial_stress": {"[1 0 0]": {"HSE06": -82, "DD-r²SCAN": -101, "r²SCAN": -91}}}}], "levels": [{"transition": "(0/-1)", "above_the_valence_band_eV": {"HSE06": 4.06, "DD-r²SCAN": 4.4, "r²SCAN": 3.43}, "growth_of_its_distance_from_the_valence_band_meV_per_GPa": {"HSE06": 14, "DD-r²SCAN": 23, "r²SCAN": 21}, "growth_of_its_distance_from_the_conduction_band_meV_per_GPa": {"HSE06": -17, "DD-r²SCAN": -21, "r²SCAN": -21}}, {"transition": "(-1/-2)", "notes": ["These charges' lowest forms are different centres, on unlike sites, along unlike axes or with their parts exchanged. So this level and its shifts hold only if the defect can move from one to the other."], "above_the_valence_band_eV": {"HSE06": 4.68, "DD-r²SCAN": 5.02, "r²SCAN": 3.9}, "growth_of_its_distance_from_the_valence_band_meV_per_GPa": {"HSE06": 20, "DD-r²SCAN": 29, "r²SCAN": 25}, "growth_of_its_distance_from_the_conduction_band_meV_per_GPa": {"HSE06": -24, "DD-r²SCAN": -27, "r²SCAN": -24}}], "agreement_of_the_methods": "Each of the defect's volumes and slopes has 3 methods. Of the 15 that aren't close to zero, they agree on every sign, and their range is a median 29% of the largest size. They agree on the order of the charges' volumes.", "series_in_HSE06": {"hydrostatic_pressure": {"volume_change_%": [-1.5, 0.0, 1.5], "pressure_GPa": [2.91, 0.0, -3.05], "band_gap_eV": [5.294, 5.296, 5.311], "charge_0": {"change_in_formation_energy_meV": [-84, 0, 80], "mean_distance_from_Nb_to_its_5_nearest_O_Å": [2.002, 2.003, 2.003], "mean_distance_from_Sc_to_its_7_nearest_O_Å": [2.167, 2.179, 2.192]}, "charge_-1": {"change_in_formation_energy_meV": [-29, 0, 50], "mean_distance_from_Nb_to_its_5_nearest_O_Å": [2.071, 2.075, 2.08], "mean_distance_from_Sc_to_its_6_nearest_O_Å": [2.15, 2.16, 2.172]}, "charge_-2": {"change_in_formation_energy_meV": [42, 0, -5], "mean_distance_from_Nb_to_its_7_nearest_O_Å": [2.178, 2.189, 2.201], "mean_distance_from_Sc_to_its_6_nearest_O_Å": [2.146, 2.156, 2.167]}, "(0/-1)_above_the_valence_band_eV": [4.112, 4.057, 4.027], "(-1/-2)_between_different_centres_above_the_valence_band_eV": [4.754, 4.682, 4.627]}, "biaxial_strain_on_(0 0 1)": {"strain_%": [-2.0, -1.0, 0.0, 1.0, 2.0], "stress_GPa": [-8.19, -4.09, 0.0, 3.97, 7.74], "volume_change_per_unit_strain": 1.05, "band_gap_eV": [5.553, 5.396, 5.296, 5.226, 5.17], "rise_of_the_valence_top_beyond_its_mean_slope_meV": [-42, -12, 0, -10, -36], "charge_0": {"change_in_formation_energy_meV": [-190, -92, 0, 80, 145], "mean_distance_from_Nb_to_its_5_nearest_O_Å": [1.988, 1.996, 2.003, 2.008, 2.013], "mean_distance_from_Sc_to_its_7_nearest_O_Å": [2.162, 2.17, 2.179, 2.188, 2.197]}, "charge_-1": {"change_in_formation_energy_meV": [6, -3, 0, 12, 29], "mean_distance_from_Nb_to_its_5_nearest_O_Å": [2.056, 2.066, 2.075, 2.084, 2.091], "mean_distance_from_Sc_to_its_6_nearest_O_Å": [2.134, 2.147, 2.16, 2.174, 2.188]}, "charge_-2": {"change_in_formation_energy_meV": [238, 109, 0, -86, -157], "mean_distance_from_Nb_to_its_7_nearest_O_Å": [2.17, 2.179, 2.189, 2.199, 2.209], "mean_distance_from_Sc_to_its_6_nearest_O_Å": [2.129, 2.142, 2.156, 2.17, 2.184]}, "(0/-1)_above_the_valence_band_eV": [4.254, 4.146, 4.057, 3.99, 3.941], "(-1/-2)_between_different_centres_above_the_valence_band_eV": [4.914, 4.794, 4.682, 4.583, 4.496]}, "uniaxial_stress_along_[1 0 0]": {"strain_%": [-1.0, 0.0, 1.0], "stress_GPa": [-2.3, 0.0, 2.43], "volume_change_per_unit_strain": 0.47, "band_gap_eV": [5.296, 5.296, 5.285], "charge_0": {"change_in_formation_energy_meV": [-25, 0, 26], "mean_distance_from_Nb_to_its_5_nearest_O_Å": [2.002, 2.003, 2.004], "mean_distance_from_Sc_to_its_7_nearest_O_Å": [2.176, 2.179, 2.182]}, "charge_-1": {"change_in_formation_energy_meV": [23, 0, -20], "mean_distance_from_Nb_to_its_5_nearest_O_Å": [2.073, 2.075, 2.078], "mean_distance_from_Sc_to_its_6_nearest_O_Å": [2.158, 2.16, 2.164]}, "charge_-2": {"change_in_formation_energy_meV": [84, 0, -80], "mean_distance_from_Nb_to_its_7_nearest_O_Å": [2.187, 2.189, 2.192], "mean_distance_from_Sc_to_its_6_nearest_O_Å": [2.154, 2.156, 2.159]}, "(0/-1)_above_the_valence_band_eV": [4.105, 4.057, 4.011], "(-1/-2)_between_different_centres_above_the_valence_band_eV": [4.743, 4.682, 4.622]}}, "run_times": ["HSE06 relaxation and search for lower states of the perfect supercell, in the DFT code (144 atoms): 37 s on one H200.", "HSE06 relaxation and search for lower states, in the DFT code, 3 runs (144 atoms): 33 to 47 s each on one H100.", "HSE06 relaxations and searches for lower states under strain of the perfect supercell, in the DFT code, 2 runs (144 atoms): 54 to 107 s each on one H100.", "HSE06 relaxations and searches for lower states under strain of the perfect supercell, in the DFT code (144 atoms): 51 s on one H200.", "HSE06 relaxations and searches for lower states under strain, in the DFT code, 3 runs (144 atoms): 218 to 346 s each on one H100.", "DD-r²SCAN relaxation and search for lower states of the perfect supercell, in the DFT code (144 atoms): 49 s on one H200.", "DD-r²SCAN relaxation and search for lower states, in the DFT code, 3 runs (144 atoms): 54 to 63 s each on one H100.", "r²SCAN relaxation and search for lower states of the perfect supercell, in the DFT code (144 atoms): 147 s on 8 vCPUs (AMD EPYC).", "r²SCAN relaxation and search for lower states, in the DFT code, 3 runs (144 atoms): 257 to 498 s each on 8 vCPUs (AMD EPYC 9755)."]}